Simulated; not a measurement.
{"material": "I-42d CuAlSe₂(110) on P4/nmm SnO(001)", "family": "junctions of semiconductors and insulators", "design": {"substrate": "SnO", "film": "CuAlSe2", "fit": 1}, "method": "One abrupt interface between two stoichiometric slabs in vacuum, at 0 K, with the film strained to the substrate. Indices are on the axes of each space group's standard setting. Each crystal was relaxed beforehand in r²SCAN+rVV10 in VASP. The learned potential PET-MAD ranked its faces and endings, and with D3 chose the arrangement, and but for magnetic metals and some other magnets set the film's thinning and inner displacements and each slab's far face, which DFT holds as they are. r²SCAN+rVV10 in our DFT code (PAW, 480 eV, dipole correction) relaxed up to 6 Å on each side of the interface, and the same atoms of each slab alone, for up to three pairs of endings. The values are those of the pair with the highest work of separation less the cost of its two cuts, which is the potential's less what the bare slabs gain in DFT. Band edges are those of the unstrained bulk crystals in HSE06, plus any spin–orbit shift from r²SCAN in VASP, lined up by the atoms' potentials in each slab's middle, and followed to the interface along any field there.", "check_against_measurements": {"summary": "The valence offsets were compared with published measurements on 103 pairs, whatever face was measured, and the conduction offsets on 40, many of them derived from measured gaps. They were 0.91 and 0.93 eV off (root mean square). Half of the valence offsets were within 0.38 eV, but 19 missed by over 1 eV, and the worst by 3.9 eV. Sorted afterwards, those with a face that is said to be made neutral by a partly filled plane, or with a warning of a field, did no better than predicting no change, and those with a gap of over 6 eV were about 1.2 eV off. The work and the dipole are unchecked. About a fifth of the library was added after this comparison: most of its magnets, ordered alloys and semimetals, every crystal of over 24 atoms, and those with Pr, Nd or a noble gas.", "properties": {"valence offset": {"bar": "missed, with a mean error in a change of 0.92 eV, against a bar of 0.35 and 1.76 for predicting no change", "least_change_taken_as_resolved": "0.95 eV"}, "conduction offset": {"bar": "missed, with a mean error in a change of 0.70 eV, against a bar of 0.35 and 1.42 for predicting no change", "least_change_taken_as_resolved": "0.95 eV"}}}, "known_limit": "Our DFT code often warns that a k-mesh, which is shifted off Γ, lacks the crystal's symmetry. For 107 bulk crystals with that warning, the HSE06 gaps were within 0.1 eV of VASP's. Its effect on the slabs is untested.", "warnings": ["Nothing tests how far the two crystals would react in time, or whether this interface could be grown. Other faces, endings or oxygen contents can give very different values."], "caution": "Some of these results are doubtful; see the notes after them.", "substrate": {"formula": "SnO", "space_group": "P4/nmm", "lattice_lengths_A": [3.797, 3.797, 4.771], "face": "(001)", "cells_in_the_ending": 1, "outer_planes_before_relaxing": "Sn, O₂ at 1.2 Å, Sn at 2.3 Å", "on_the_relaxed_bare_face": "each element's outermost atom lies at a depth of 0.0 Å for Sn and 1.2 Å for O", "hse06_gap_eV": 0.24, "r2scan_rvv10_gap_without_spin_orbit_coupling_eV": -0.01, "spin_orbit_coupling_included": true, "bare_ionisation_energy_eV": 4.38, "bare_electron_affinity_eV": 4.13}, "film": {"formula": "CuAlSe2", "space_group": "I-42d", "lattice_lengths_A": [5.575, 5.575, 11.013], "face": "(110)", "cells_in_the_ending": 1, "outer_planes_before_relaxing": "CuAlSe₂, CuAlSe₂ at 2.0 Å", "on_the_relaxed_bare_face": "each element's outermost atom lies at a depth of 0.0 Å for Se, 1.1 Å for Cu and 1.1 Å for Al", "note": "The lattice lengths are the unstrained crystal's, and the bare levels the strained film's.", "hse06_gap_eV": 2.31, "r2scan_rvv10_gap_without_spin_orbit_coupling_eV": 1.52, "spin_orbit_coupling_included": true, "bare_ionisation_energy_eV": 6.02, "bare_electron_affinity_eV": 3.71}, "fit": "2 cells of CuAlSe₂(110) on 6 of SnO(001), with [1-10] along [100], in 86.5 Å² and 216 atoms; the film is strained by +3.4% and −3.7% in the plane and −0.5% along its normal", "values": {"valence_offset_eV": -0.62, "conduction_offset_eV": 1.45, "work_of_separation_J_per_m2": 0.41, "shortest_distance_across_A": 2.57, "interface_dipole_eV": 1.02, "alignment": "straddling (type I), with the lower conduction edge in SnO and the higher valence edge in SnO"}, "standard_errors": {}, "definitions": {"valence_offset_eV": "The film's valence edge less the substrate's.", "conduction_offset_eV": "The film's conduction edge less the substrate's.", "work_of_separation_J_per_m2": "The energy to part the interface into two relaxed slabs, with the film still strained.", "shortest_distance_across_A": "The shortest distance between an atom of the substrate and one of the film.", "interface_dipole_eV": "How far joining raises the film's levels against the substrate's, from where a common vacuum level puts them."}, "search": ["the learned potential PET-MAD, with D3's dispersion, relaxed 32 placings, and has a work of separation of 0.42 J/m² for this one", "SnO ends, before relaxing and in one cell of its face, in Sn, O₂ at 1.2 Å, Sn at 2.3 Å", "CuAlSe₂ ends, before relaxing and in one cell of its face, in CuAlSe₂, CuAlSe₂ at 2.0 Å"], "other_endings": [], "bonding": "shortest distance across 2.57 Å (Cu–Sn, the film's atom first); contacts within 1.17 times their covalent radii and 0.7 Å of both atoms' shortest: Cu–Sn 2.3 per nm² at 2.57–2.58 Å, Al–Sn 2.3 per nm² at 2.75–2.84 Å", "structure": {"cell_A": [[7.594, 0.0, 0.0], [0.0, 11.392, 0.0], [0.0, 0.0, 60.48]], "symbols": "Sn O O Sn Sn O O Sn Sn O O Sn Sn O O Sn Sn O O Sn Sn O O Sn Sn O O Sn Sn O O Sn Sn O O Sn Sn O O Sn Sn O O Sn Sn O O Sn Sn O O Sn Sn O O Sn Sn O O Sn Sn O O Sn Sn O O Sn Sn O O Sn Sn O O Sn Sn O O Sn Sn O O Sn Sn O O Sn Sn O O Sn Sn O O Sn Sn O O Sn Sn O O Sn Sn O O Sn Sn O O Sn Sn O O Sn Sn O O Sn Se Cu Al Se Se Cu Al Se Se Cu Al Se Se Cu Al Se Se Cu Al Se Se Cu Al Se Se Cu Al Se Se Cu Al Se Se Cu Al Se Se Cu Al Se Se Cu Al Se Se Cu Al Se Se Cu Al Se Se Cu Al Se Se Cu Al Se Se Cu Al Se Se Cu Al Se Se Cu Al Se Se Cu Al Se Se Cu Al Se Se Cu Al Se Se Cu Al Se Se Cu Al Se Se Cu Al Se", "substrate_atoms": 120, "positions_from_the_learned_potential_A": [[7.59, 1.9, 7.23], [7.59, 0.0, 8.39], [1.89, 1.9, 8.39], [1.89, 0.0, 9.55], [0.0, 1.9, 12.14], [0.0, 0.0, 13.29], [1.9, 1.9, 13.29], [1.9, 0.0, 14.44], [0.0, 1.9, 16.91], [0.0, 0.0, 18.06], [1.9, 1.9, 18.06], [1.9, 0.0, 19.21], [0.0, 1.9, 21.68], [0.0, 0.0, 22.83], [1.9, 1.9, 22.83], [1.9, 0.0, 23.98], [7.59, 1.84, 26.8], [7.59, 0.01, 28.08], [1.9, 1.91, 27.99], [1.91, 11.36, 29.16], [7.59, 5.7, 7.23], [7.59, 3.8, 8.39], [1.89, 5.7, 8.39], [1.89, 3.8, 9.55], [0.0, 5.7, 12.14], [0.0, 3.8, 13.29], [1.9, 5.7, 13.29], [1.9, 3.8, 14.44], [0.0, 5.7, 16.91], [0.0, 3.8, 18.06], [1.9, 5.7, 18.06], [1.9, 3.8, 19.21], [0.0, 5.7, 21.68], [0.0, 3.8, 22.83], [1.9, 5.7, 22.83], [1.9, 3.8, 23.98], [0.0, 5.73, 26.4], [0.01, 3.83, 27.72], [1.9, 5.66, 27.48], [1.9, 3.96, 28.75], [7.59, 9.5, 7.23], [7.59, 7.6, 8.39], [1.89, 9.5, 8.39], [1.89, 7.6, 9.55], [0.0, 9.49, 12.14], [0.0, 7.59, 13.29], [1.9, 9.49, 13.29], [1.9, 7.59, 14.44], [0.0, 9.49, 16.91], [0.0, 7.59, 18.06], [1.9, 9.49, 18.06], [1.9, 7.59, 19.21], [0.0, 9.49, 21.68], [0.0, 7.59, 22.83], [1.9, 9.49, 22.83], [1.9, 7.59, 23.98], [0.0, 9.53, 26.76], [0.01, 7.55, 27.66], [1.91, 9.51, 27.92], [1.91, 7.48, 28.87], [3.79, 1.9, 7.23], [3.79, 0.0, 8.39], [5.69, 1.9, 8.39], [5.69, 0.0, 9.55], [3.8, 1.9, 12.14], [3.8, 0.0, 13.29], [5.7, 1.9, 13.29], [5.7, 0.0, 14.44], [3.8, 1.9, 16.91], [3.8, 0.0, 18.06], [5.7, 1.9, 18.06], [5.7, 0.0, 19.21], [3.8, 1.9, 21.68], [3.8, 0.0, 22.83], [5.7, 1.9, 22.83], [5.7, 0.0, 23.98], [3.81, 1.85, 26.81], [3.81, 0.01, 28.05], [5.7, 1.91, 28.03], [5.69, 11.38, 29.08], [3.79, 5.7, 7.23], [3.79, 3.8, 8.39], [5.69, 5.7, 8.39], [5.69, 3.8, 9.55], [3.8, 5.7, 12.14], [3.8, 3.8, 13.29], [5.7, 5.7, 13.29], [5.7, 3.8, 14.44], [3.8, 5.7, 16.91], [3.8, 3.8, 18.06], [5.7, 5.7, 18.06], [5.7, 3.8, 19.21], [3.8, 5.7, 21.68], [3.8, 3.8, 22.83], [5.7, 5.7, 22.83], [5.7, 3.8, 23.98], [3.8, 5.74, 26.4], [3.8, 3.83, 27.76], [5.7, 5.64, 27.43], [5.7, 4.01, 28.83], [3.79, 9.5, 7.23], [3.79, 7.6, 8.39], [5.69, 9.5, 8.39], [5.69, 7.6, 9.55], [3.8, 9.49, 12.14], [3.8, 7.59, 13.29], [5.7, 9.49, 13.29], [5.7, 7.59, 14.44], [3.8, 9.49, 16.91], [3.8, 7.59, 18.06], [5.7, 9.49, 18.06], [5.7, 7.59, 19.21], [3.8, 9.49, 21.68], [3.8, 7.59, 22.83], [5.7, 9.49, 22.83], [5.7, 7.59, 23.98], [3.81, 9.52, 26.74], [3.79, 7.55, 27.63], [5.69, 9.5, 27.96], [5.71, 7.45, 28.9], [5.75, 0.03, 53.25], [7.52, 1.07, 52.19], [3.97, 0.96, 52.17], [5.74, 5.65, 52.82], [7.49, 8.66, 50.93], [5.63, 10.41, 51.11], [5.67, 4.29, 50.89], [3.86, 8.66, 50.83], [5.71, 5.71, 48.93], [3.8, 1.51, 49.02], [0.05, 1.49, 48.95], [5.72, 0.06, 48.93], [3.81, 8.56, 46.99], [5.71, 4.33, 46.98], [5.71, 10.01, 46.98], [0.02, 8.56, 46.98], [5.71, 0.02, 45.03], [0.01, 1.48, 45.02], [3.81, 1.47, 45.02], [5.71, 5.71, 45.02], [0.01, 8.56, 43.07], [5.71, 10.03, 43.06], [5.71, 4.31, 43.06], [3.81, 8.56, 43.06], [5.71, 5.71, 41.11], [3.81, 1.48, 41.1], [0.01, 1.47, 41.1], [5.71, 0.01, 41.1], [3.81, 8.56, 39.15], [5.71, 4.33, 39.14], [5.71, 10.01, 39.14], [0.02, 8.56, 39.13], [5.71, 0.02, 37.19], [0.01, 1.48, 37.18], [3.81, 1.47, 37.18], [5.71, 5.71, 37.18], [0.03, 8.47, 35.18], [5.72, 9.88, 35.34], [5.71, 4.38, 35.17], [3.8, 8.47, 35.18], [5.72, 5.69, 33.11], [3.85, 1.57, 33.43], [0.01, 1.44, 33.46], [5.69, 0.05, 33.52], [3.81, 8.79, 31.36], [1.85, 10.22, 31.46], [5.78, 10.13, 31.56], [0.02, 8.76, 31.21], [1.95, 5.73, 53.25], [3.72, 6.77, 52.19], [0.17, 6.66, 52.17], [1.94, 11.35, 52.82], [3.7, 2.96, 50.93], [1.84, 4.71, 51.11], [1.87, 9.99, 50.89], [0.07, 2.96, 50.83], [1.92, 0.01, 48.93], [7.59, 7.21, 49.02], [3.84, 7.19, 48.95], [1.92, 5.75, 48.93], [0.01, 2.86, 46.99], [1.91, 10.03, 46.98], [1.91, 4.31, 46.98], [3.81, 2.87, 46.98], [1.91, 5.71, 45.03], [3.81, 7.18, 45.02], [0.01, 7.16, 45.02], [1.91, 0.01, 45.02], [3.81, 2.86, 43.07], [1.91, 4.33, 43.06], [1.91, 10.01, 43.06], [0.02, 2.87, 43.06], [1.91, 0.02, 41.11], [0.01, 7.18, 41.1], [3.81, 7.16, 41.1], [1.91, 5.71, 41.1], [0.01, 2.86, 39.15], [1.91, 10.03, 39.14], [1.91, 4.31, 39.14], [3.81, 2.87, 39.13], [1.91, 5.71, 37.19], [3.81, 7.18, 37.18], [0.01, 7.16, 37.18], [1.91, 0.01, 37.18], [3.78, 2.98, 35.31], [1.9, 4.48, 35.09], [1.92, 9.94, 35.26], [0.04, 2.97, 35.29], [1.96, 0.08, 33.46], [7.58, 7.24, 33.04], [3.8, 7.18, 33.12], [1.89, 5.72, 33.02], [0.02, 2.59, 31.42], [5.63, 3.98, 31.39], [2.02, 3.87, 31.45], [3.83, 2.45, 31.27]], "relaxed_positions_A": [[7.59, 1.9, 7.23], [7.59, 0.0, 8.39], [1.89, 1.9, 8.39], [1.89, 0.0, 9.55], [0.0, 1.9, 12.14], [0.0, 0.0, 13.29], [1.9, 1.9, 13.29], [1.9, 0.0, 14.44], [0.0, 1.9, 16.91], [0.0, 0.0, 18.06], [1.9, 1.9, 18.06], [1.9, 0.0, 19.21], [0.0, 1.9, 21.68], [0.0, 0.0, 22.83], [1.9, 1.9, 22.83], [1.9, 0.0, 23.98], [7.59, 1.84, 26.74], [7.58, 0.01, 28.01], [1.9, 1.92, 27.92], [1.91, 11.37, 29.12], [7.59, 5.7, 7.23], [7.59, 3.8, 8.39], [1.89, 5.7, 8.39], [1.89, 3.8, 9.55], [0.0, 5.7, 12.14], [0.0, 3.8, 13.29], [1.9, 5.7, 13.29], [1.9, 3.8, 14.44], [0.0, 5.7, 16.91], [0.0, 3.8, 18.06], [1.9, 5.7, 18.06], [1.9, 3.8, 19.21], [0.0, 5.7, 21.68], [0.0, 3.8, 22.83], [1.9, 5.7, 22.83], [1.9, 3.8, 23.98], [0.0, 5.73, 26.35], [0.02, 3.83, 27.66], [1.9, 5.65, 27.44], [1.9, 3.95, 28.7], [7.59, 9.5, 7.23], [7.59, 7.6, 8.39], [1.89, 9.5, 8.39], [1.89, 7.6, 9.55], [0.0, 9.49, 12.14], [0.0, 7.59, 13.29], [1.9, 9.49, 13.29], [1.9, 7.59, 14.44], [0.0, 9.49, 16.91], [0.0, 7.59, 18.06], [1.9, 9.49, 18.06], [1.9, 7.59, 19.21], [0.0, 9.49, 21.68], [0.0, 7.59, 22.83], [1.9, 9.49, 22.83], [1.9, 7.59, 23.98], [0.01, 9.53, 26.7], [0.02, 7.55, 27.6], [1.91, 9.52, 27.84], [1.91, 7.49, 28.82], [3.79, 1.9, 7.23], [3.79, 0.0, 8.39], [5.69, 1.9, 8.39], [5.69, 0.0, 9.55], [3.8, 1.9, 12.14], [3.8, 0.0, 13.29], [5.7, 1.9, 13.29], [5.7, 0.0, 14.44], [3.8, 1.9, 16.91], [3.8, 0.0, 18.06], [5.7, 1.9, 18.06], [5.7, 0.0, 19.21], [3.8, 1.9, 21.68], [3.8, 0.0, 22.83], [5.7, 1.9, 22.83], [5.7, 0.0, 23.98], [3.81, 1.86, 26.75], [3.82, 0.02, 27.98], [5.71, 1.91, 27.98], [5.69, 11.38, 29.03], [3.79, 5.7, 7.23], [3.79, 3.8, 8.39], [5.69, 5.7, 8.39], [5.69, 3.8, 9.55], [3.8, 5.7, 12.14], [3.8, 3.8, 13.29], [5.7, 5.7, 13.29], [5.7, 3.8, 14.44], [3.8, 5.7, 16.91], [3.8, 3.8, 18.06], [5.7, 5.7, 18.06], [5.7, 3.8, 19.21], [3.8, 5.7, 21.68], [3.8, 3.8, 22.83], [5.7, 5.7, 22.83], [5.7, 3.8, 23.98], [3.81, 5.73, 26.35], [3.8, 3.84, 27.71], [5.7, 5.64, 27.37], [5.71, 4.01, 28.8], [3.79, 9.5, 7.23], [3.79, 7.6, 8.39], [5.69, 9.5, 8.39], [5.69, 7.6, 9.55], [3.8, 9.49, 12.14], [3.8, 7.59, 13.29], [5.7, 9.49, 13.29], [5.7, 7.59, 14.44], [3.8, 9.49, 16.91], [3.8, 7.59, 18.06], [5.7, 9.49, 18.06], [5.7, 7.59, 19.21], [3.8, 9.49, 21.68], [3.8, 7.59, 22.83], [5.7, 9.49, 22.83], [5.7, 7.59, 23.98], [3.8, 9.53, 26.67], [3.79, 7.56, 27.56], [5.69, 9.51, 27.88], [5.71, 7.46, 28.85], [5.75, 0.03, 53.24], [7.52, 1.06, 52.17], [3.97, 0.96, 52.16], [5.74, 5.65, 52.81], [7.49, 8.65, 50.91], [5.63, 10.41, 51.1], [5.67, 4.29, 50.88], [3.86, 8.65, 50.82], [5.71, 5.7, 48.92], [3.8, 1.51, 49.01], [0.05, 1.49, 48.94], [5.72, 0.05, 48.92], [3.81, 8.55, 46.98], [5.71, 4.33, 46.97], [5.71, 10.0, 46.97], [0.01, 8.56, 46.96], [5.71, 0.01, 45.02], [0.01, 1.48, 45.01], [3.81, 1.46, 45.01], [5.7, 5.71, 45.0], [0.01, 8.55, 43.06], [5.71, 10.02, 43.05], [5.71, 4.31, 43.05], [3.81, 8.56, 43.04], [5.71, 5.71, 41.1], [3.81, 1.48, 41.09], [0.01, 1.46, 41.09], [5.7, 0.01, 41.08], [3.81, 8.55, 39.14], [5.71, 4.33, 39.13], [5.71, 10.0, 39.13], [0.01, 8.56, 39.12], [5.71, 0.01, 37.18], [0.01, 1.48, 37.16], [3.81, 1.46, 37.17], [5.7, 5.71, 37.16], [0.03, 8.47, 35.16], [5.72, 9.89, 35.31], [5.71, 4.37, 35.16], [3.8, 8.47, 35.17], [5.71, 5.69, 33.1], [3.8, 1.55, 33.4], [0.01, 1.43, 33.43], [5.68, 0.06, 33.5], [3.81, 8.79, 31.32], [1.85, 10.17, 31.41], [5.78, 10.12, 31.57], [0.0, 8.74, 31.17], [1.95, 5.72, 53.24], [3.72, 6.76, 52.17], [0.17, 6.65, 52.16], [1.94, 11.34, 52.81], [3.69, 2.96, 50.91], [1.84, 4.71, 51.1], [1.87, 9.98, 50.88], [0.06, 2.96, 50.82], [1.91, 0.01, 48.92], [7.59, 7.2, 49.01], [3.84, 7.18, 48.94], [1.92, 5.75, 48.92], [0.01, 2.86, 46.98], [1.91, 10.02, 46.97], [1.91, 4.31, 46.97], [3.81, 2.86, 46.96], [1.91, 5.71, 45.02], [3.81, 7.17, 45.01], [0.01, 7.16, 45.01], [1.91, 0.01, 45.0], [3.81, 2.86, 43.06], [1.91, 4.33, 43.05], [1.91, 10.0, 43.05], [0.01, 2.86, 43.04], [1.91, 0.01, 41.1], [0.01, 7.17, 41.09], [3.81, 7.16, 41.09], [1.91, 5.71, 41.08], [0.01, 2.86, 39.14], [1.91, 10.02, 39.13], [1.91, 4.31, 39.13], [3.81, 2.86, 39.12], [1.91, 5.71, 37.18], [3.81, 7.17, 37.16], [0.01, 7.16, 37.17], [1.91, 0.01, 37.16], [3.78, 2.96, 35.28], [1.9, 4.47, 35.08], [1.91, 9.94, 35.25], [0.03, 2.96, 35.26], [1.94, 0.05, 33.41], [7.56, 7.24, 33.03], [3.8, 7.17, 33.12], [1.88, 5.71, 33.01], [0.01, 2.58, 31.37], [5.63, 3.99, 31.38], [2.03, 3.86, 31.44], [3.84, 2.43, 31.22]], "largest_force_eV_per_A": 0.033}, "notes_on_the_results": {"warnings": ["r²SCAN all but closes SnO's gap, so its edges are less sure."]}, "run_times": ["structure search with the learned potential PET-MAD and D3 (216 atoms): 746 s on 16 vCPUs (AMD EPYC).", "r²SCAN+rVV10 potentials and edges of a bulk crystal in our DFT code, 2 runs (4 to 8 atoms): 7 s each on 16 vCPUs (AMD EPYC, Intel Xeon).", "HSE06 band edges of a bulk crystal in our DFT code, 2 runs (4 to 8 atoms): 8 to 10 s each on 16 vCPUs (AMD EPYC).", "r²SCAN+rVV10 relaxation of a slab in our DFT code, 3 runs (96 to 216 atoms): 118 to 1,147 s each on 16 vCPUs (AMD EPYC).", "r²SCAN+rVV10 single point of a slab in our DFT code, 3 runs (96 to 216 atoms): 78 to 671 s each on 16 vCPUs (AMD EPYC)."]}